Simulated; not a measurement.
{"property": "segregation of a dopant, solute or vacancy to a planar fault", "host": "BAs", "host_structure": "zinc-blende", "fault": "coherent twin boundary on (1 1 1)", "guest": "Si on a site of As, at a charge of −1", "series": ["Guests on sites of As at the coherent twin boundary on (1 1 1) in zinc-blende BAs"], "definition": "A segregation energy is that of the cell with the guest at a site, less that with it at the reference, 7.3 Å from the fault's middle. A negative one means that the fault binds the guest. The twin is a rotated one, which keeps the crystal's polarity. The cell has a uniform background of opposite charge, and no free carriers. The record is for this charge alone, which needn't be the stable one. The fault is polar: in r²SCAN an electron's potential energy steps by −0.027 eV across it, as the height rises towards the cation face. So a negative guest lies 0.027 eV higher anywhere below the fault, until free carriers screen the step. Its energies are shifted to count from the crystal on the other side, with the repeated cell's own field taken out. Every method takes r²SCAN's step, so they agree more than they otherwise would. ", "method": "r²SCAN in VASP 6.6.1, with plane waves and PAW, in a fixed periodic cell of 288 sites, in which the faults lie 17 Å apart and the guest 11.7 Å from its images. The learned potential PET-MAD, which knows no charge, relaxed 24 starts, with the guest or its neighbours pushed off each site. r²SCAN relaxed every atom, from each ideal site, shaken and without symmetry. It took the PAW files As, B and Si, and our own optimiser moved the atoms. Any Bader charges are critic2's, on VASP's grid, and any moments are within the PAW spheres. The plane waves had a cutoff of 400 eV, with Gaussian smearing of 0.01 eV, and energies are taken to zero width. The k-mesh was 2×2×1, shifted off Γ. Each final structure was run with and without spin, unless it had closed shells and a gap of over 0.4 eV, and the lower state kept. HSE06 and PBEsol repeated the main sites as single points on r²SCAN's structures, at 400 and 400 eV. The structures were scaled by 0.998 for PBEsol, which brings the pure host to that functional's own volume. HSE06 began from r²SCAN's spin, at the one k-point (¼, ¼, ¼) and with a coarser grid for the orbitals, and its energies add r²SCAN's change from those to its own mesh and grid. There is no spin–orbit coupling, and no vibration or temperature. Neighbours are listed out to 2.53 Å, or to 1.22 times the nearest one's distance if that is more. The clean fault's and the perfect crystal's values are from smaller cells, with their own meshes and cutoffs. VASP's warning BRMIX is harmless where it comes from starting a charged cell with neutral atoms' densities.", "known_errors": "No segregation energy has been checked against a measurement. Wider or longer cells moved ten guests' energies by 0.003 eV (3%) on average, and at most by 0.019. A search with about three times the starts, and harder shakes, changed one of 32 cases drawn at random by over 0.01 eV: an interstitial H, by 0.08. None of those guests had a lone pair. Any checks and tests that are quoted were made in another program, our DFT code, on like cells. On 33 cases in semiconductors, the two programs' segregation energies differed on average by 0.005 eV (2%) in r²SCAN and 0.004 (2%) in HSE06, and at most by 0.04 of 1.5 eV.", "segregation_energy_on_the_site_nearest_the_fault's_middle_eV": {"r2SCAN": 0.013, "HSE06": 0.006, "PBEsol": 0.007}, "agreement": "A method is within 0.01 of zero, so the sign is unsure. They span 0.007, or 81% of their mean size.", "lowest_site_near_the_fault": {"height_ang": 3.81, "segregation_energy_eV": {"r2SCAN": -0.006, "HSE06": -0.008, "PBEsol": -0.008}}, "sites": [{"height_ang": 1.05, "segregation_energy_eV": {"r2SCAN": 0.013, "HSE06": 0.006, "PBEsol": 0.007}, "r2SCAN": {"without_the_guest": {"stacking": "hexagonal", "neighbours_ang": "3 B at 2.074, 1 B at 2.094"}, "neighbours_ang": "3 B at 2.034, 1 B at 2.055", "move_off_the_site_ang": 0.0, "bader_charge_e": 2.0, "gap_on_a_mesh_that_misses_the_band_edges_eV": 1.33}}, {"height_ang": -1.74, "segregation_energy_eV": {"r2SCAN": 0.024, "HSE06": 0.022, "PBEsol": 0.023}, "r2SCAN": {"without_the_guest": {"stacking": "cubic", "neighbours_ang": "4 B at 2.073"}, "neighbours_ang": "4 B at 2.034", "move_off_the_site_ang": 0.0, "bader_charge_e": 2.0, "gap_on_a_mesh_that_misses_the_band_edges_eV": 1.33}}, {"height_ang": 3.81, "segregation_energy_eV": {"r2SCAN": -0.006, "HSE06": -0.008, "PBEsol": -0.008}, "r2SCAN": {"without_the_guest": {"stacking": "cubic", "neighbours_ang": "4 B at 2.071"}, "neighbours_ang": "4 B at 2.033", "move_off_the_site_ang": 0.0, "bader_charge_e": 2.0, "gap_on_a_mesh_that_misses_the_band_edges_eV": 1.36}}, {"height_ang": -4.5, "segregation_energy_eV": {"r2SCAN": 0.03}, "r2SCAN": {"without_the_guest": {"stacking": "cubic", "neighbours_ang": "4 B at 2.073"}, "neighbours_ang": "4 B at 2.033", "move_off_the_site_ang": 0.0, "bader_charge_e": 2.0, "gap_on_a_mesh_that_misses_the_band_edges_eV": 1.35}}, {"height_ang": 6.57, "segregation_energy_eV": {"r2SCAN": -0.001}, "r2SCAN": {"without_the_guest": {"stacking": "cubic", "neighbours_ang": "4 B at 2.073"}, "neighbours_ang": "4 B at 2.033", "move_off_the_site_ang": 0.0, "bader_charge_e": 2.0, "gap_on_a_mesh_that_misses_the_band_edges_eV": 1.37}}, {"height_ang": -7.26, "role": "the reference", "stands_at_eV": 0.027, "r2SCAN": {"without_the_guest": {"stacking": "cubic", "neighbours_ang": "4 B at 2.073"}, "neighbours_ang": "4 B at 2.033", "move_off_the_site_ang": 0.0, "bader_charge_e": 2.0, "gap_on_a_mesh_that_misses_the_band_edges_eV": 1.37}}], "clean_fault_r2SCAN": {"energy_mJ_per_m2": 15.7, "expansion_along_the_normal_ang": 0.021, "volume_for_each_site_ang3": 13.73}, "perfect_crystal_r2SCAN": {"space_group": "F-43m (216)", "unstrained_cell_to_which_the_indices_refer": {"a_ang": 4.787, "b_ang": 4.787, "c_ang": 4.787, "alpha": 90.0, "beta": 90.0, "gamma": 90.0}, "bulk_modulus_at_fixed_shape_and_sites_GPa": 142, "unstrained_gap_on_its_own_denser_mesh_eV": 1.4}, "structures_r2SCAN": {"about": "The atoms are those nearest the guest, in Å from it, with z along the fault's normal.", "cell_ang": [[10.154, -5.862, 0.0], [0.0, 11.725, 0.0], [0.0, 0.0, 33.204]], "at_a_height_of_1.05_ang": ["Si 0.000 0.000 0.000", "B 1.660 0.958 0.680", "B 0.000 -1.917 0.681", "B -1.660 0.958 0.681", "B 0.000 -0.001 -2.055", "As 1.692 0.977 2.746", "As 0.000 -1.954 2.746", "As -1.692 0.977 2.746", "As 1.693 2.915 0.005", "As -3.371 0.007 0.005", "As -1.693 2.916 0.005", "As 3.372 0.007 0.005", "As -1.679 -2.924 0.005", "As 1.679 -2.924 0.005", "As 1.678 0.969 -2.778", "As 0.000 -1.939 -2.778", "As -1.679 0.969 -2.778"], "at_the_reference": ["Si 0.000 0.000 0.000", "B -1.660 -0.958 0.675", "B 1.661 -0.958 0.675", "B 0.000 1.917 0.675", "B 0.000 0.000 -2.034", "As 1.679 0.970 -2.754", "As -1.692 -0.977 2.744", "As 1.692 -0.977 2.744", "As 0.000 -1.939 -2.754", "As 0.000 1.954 2.744", "As -1.679 0.970 -2.754", "As 1.679 2.923 0.005", "As -1.692 -2.916 0.005", "As 1.692 -2.916 0.005", "As -1.679 2.924 0.005", "As 3.372 -0.007 0.006", "As -3.372 -0.007 0.006"]}, "run_times": ["r²SCAN relaxation of the perfect crystal, in VASP (2 atoms): 78 s on 16 vCPUs (AMD EPYC).", "r²SCAN relaxation of a fault, with single points of it and of the perfect crystal, in VASP, 2 runs (24 to 52 atoms): 210 to 814 s each on 32 vCPUs (AMD EPYC).", "a search of a guest's sites and forms on the learned potential PET-MAD (288 atoms): 155 s on 16 vCPUs (AMD EPYC).", "r²SCAN runs of the wide cell without a guest, in VASP, 2 runs (288 atoms): 772 to 4,587 s each on 32 vCPUs (Intel Xeon).", "r²SCAN relaxation and single point of a guest at one site, in VASP, 6 runs (288 atoms): 2,615 to 4,960 s each on 32 vCPUs (AMD EPYC, Intel Xeon).", "HSE06 single points on r²SCAN's structures, in VASP, 4 runs (288 atoms): 3,958 to 6,968 s each on 32 vCPUs (AMD EPYC).", "PBEsol search for the perfect crystal's volume, in VASP (2 atoms): 12 s on 16 vCPUs (AMD EPYC).", "PBEsol single points on r²SCAN's structures, in VASP, 4 runs (288 atoms): 399 to 649 s each on 32 vCPUs (AMD EPYC, Intel Xeon)."]}